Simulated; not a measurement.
{"material": "Fd-3m Si(100) on Pa-3 RuSe₂(100)", "family": "junctions of semiconductors and insulators", "design": {"substrate": "RuSe2", "film": "Si", "fit": 1}, "method": "One abrupt interface between two stoichiometric slabs in vacuum, at 0 K, with the film strained to the substrate. Indices are on the axes of each space group's standard setting. Each crystal was relaxed beforehand in r²SCAN+rVV10 in VASP. The learned potential PET-MAD ranked its faces and endings, and with D3 chose the arrangement, and but for magnetic metals and some other magnets set the film's thinning and inner displacements and each slab's far face, which DFT holds as they are. r²SCAN+rVV10 in our DFT code (PAW, 480 eV, dipole correction) relaxed up to 6 Å on each side of the interface, and the same atoms of each slab alone, for up to three pairs of endings. The values are those of the pair with the highest work of separation less the cost of its two cuts, which is the potential's less what the bare slabs gain in DFT. Band edges are those of the unstrained bulk crystals in HSE06, plus any spin–orbit shift from r²SCAN in VASP, lined up by the atoms' potentials in each slab's middle, and followed to the interface along any field there.", "check_against_measurements": {"summary": "The valence offsets were compared with published measurements on 103 pairs, whatever face was measured, and the conduction offsets on 40, many of them derived from measured gaps. They were 0.91 and 0.93 eV off (root mean square). Half of the valence offsets were within 0.38 eV, but 19 missed by over 1 eV, and the worst by 3.9 eV. Sorted afterwards, those with a face that is said to be made neutral by a partly filled plane, or with a warning of a field, did no better than predicting no change, and those with a gap of over 6 eV were about 1.2 eV off. The work and the dipole are unchecked. About a fifth of the library was added after this comparison: most of its magnets, ordered alloys and semimetals, every crystal of over 24 atoms, and those with Pr, Nd or a noble gas.", "properties": {"valence offset": {"bar": "missed, with a mean error in a change of 0.92 eV, against a bar of 0.35 and 1.76 for predicting no change", "least_change_taken_as_resolved": "0.95 eV"}, "conduction offset": {"bar": "missed, with a mean error in a change of 0.70 eV, against a bar of 0.35 and 1.42 for predicting no change", "least_change_taken_as_resolved": "0.95 eV"}}}, "known_limit": "Our DFT code often warns that a k-mesh, which is shifted off Γ, lacks the crystal's symmetry. For 107 bulk crystals with that warning, the HSE06 gaps were within 0.1 eV of VASP's. Its effect on the slabs is untested.", "warnings": ["Nothing tests how far the two crystals would react in time, or whether this interface could be grown. Other faces, endings or oxygen contents can give very different values."], "caution": "Some of these results are doubtful; see the notes after them.", "substrate": {"formula": "RuSe2", "space_group": "Pa-3", "lattice_lengths_A": [5.957, 5.957, 5.957], "face": "(100)", "cells_in_the_ending": 1, "outer_planes_before_relaxing": "Se₂, Ru₂ at 0.7 Å, Se₂ at 1.4 Å, Se₂ at 3.0 Å", "on_the_relaxed_bare_face": "each element's outermost atom lies at a depth of 0.0 Å for Se and 0.8 Å for Ru", "hse06_gap_eV": 1.23, "r2scan_rvv10_gap_without_spin_orbit_coupling_eV": 0.47, "spin_orbit_coupling_included": true, "bare_ionisation_energy_eV": 5.94, "bare_electron_affinity_eV": 4.72}, "film": {"formula": "Si", "space_group": "Fd-3m", "lattice_lengths_A": [5.431, 5.431, 5.431], "face": "(100)", "cells_in_the_ending": 1, "outer_planes_before_relaxing": "Si, Si at 1.4 Å, Si at 2.7 Å", "note": "The lattice lengths are the unstrained crystal's, and the bare levels the strained film's.", "hse06_gap_eV": 1.12, "r2scan_rvv10_gap_without_spin_orbit_coupling_eV": 0.72, "spin_orbit_coupling_included": false, "bare_ionisation_energy_eV": 5.18, "bare_electron_affinity_eV": 4.07}, "fit": "5 cells of Si(100) on 2 of RuSe₂(100), with [031] along [011], in 71.0 Å² and 191 atoms; the film is strained by −1.9% and −1.9% in the plane and +1.7% along its normal", "values": {"valence_offset_eV": 1.05, "conduction_offset_eV": 0.94, "work_of_separation_J_per_m2": 1.94, "shortest_distance_across_A": 2.3, "interface_dipole_eV": 0.29, "alignment": "staggered (type II), with the lower conduction edge in RuSe₂ and the higher valence edge in Si"}, "standard_errors": {"valence_offset_eV": 0.2, "conduction_offset_eV": 0.2, "interface_dipole_eV": 0.2}, "definitions": {"valence_offset_eV": "The film's valence edge less the substrate's.", "conduction_offset_eV": "The film's conduction edge less the substrate's.", "work_of_separation_J_per_m2": "The energy to part the interface into two relaxed slabs, with the film still strained.", "shortest_distance_across_A": "The shortest distance between an atom of the substrate and one of the film.", "interface_dipole_eV": "How far joining raises the film's levels against the substrate's, from where a common vacuum level puts them.", "standard_errors": "Rough allowances for tied endings, a field in a slab, charge in r²SCAN's bands or a semimetal's gap on the k-mesh. They aren't statistical, and leave out the method's own error."}, "search": ["the learned potential PET-MAD, with D3's dispersion, relaxed 32 placings, and has a work of separation of 1.96 J/m² for this one", "RuSe₂ ends, before relaxing and in one cell of its face, in Se₂, Ru₂ at 0.7 Å, Se₂ at 1.4 Å, Se₂ at 3.0 Å", "Si ends, before relaxing and in one cell of its face, in Si, Si at 1.4 Å, Si at 2.7 Å", "the far face of Si, away from the interface, is capped with hydrogen, which the count of atoms includes"], "other_endings": [], "bonding": "shortest distance across 2.30 Å (Si–Se, the film's atom first); contacts within 1.17 times their covalent radii and 0.7 Å of both atoms' shortest: Si–Se 2.8 per nm² at 2.30–2.31 Å, Si–Ru 4.2 per nm² at 2.36–2.54 Å", "structure": {"cell_A": [[5.957, 5.957, 0.0], [-5.957, 5.957, 0.0], [0.0, 0.0, 60.48]], "symbols": "Se Se Ru Ru Se Se Se Se Ru Ru Se Se Se Se Ru Ru Se Se Se Se Ru Ru Se Se Se Se Ru Ru Se Se Se Se Ru Ru Se Se Se Se Ru Ru Se Se Se Se Ru Ru Se Se Se Se Ru Ru Se Se Se Se Ru Ru Se Se Se Se Ru Ru Se Se Se Se Ru Ru Se Se Se Se Ru Ru Se Se Se Se Ru Ru Se Se Se Se Ru Ru Se Se Se Se Ru Ru Se Se Si Si Si Si Si Si Si Si Si Si Si Si Si Si Si Si Si H H Si Si Si Si Si Si Si Si Si Si Si Si Si Si Si Si Si H H Si Si Si Si Si Si Si Si Si Si Si Si Si Si Si Si Si H H Si Si Si Si Si Si Si Si Si Si Si Si Si Si Si Si Si H H Si Si Si Si Si Si Si Si Si Si Si Si Si Si Si Si Si H H", "substrate_atoms": 96, "positions_from_the_learned_potential_A": [[-2.25, 9.64, 6.59], [-0.73, 6.66, 6.59], [-0.07, 2.89, 7.41], [-2.91, 5.87, 7.42], [-3.7, 8.17, 7.92], [0.72, 5.19, 7.93], [3.7, 5.23, 9.56], [-0.72, 8.21, 9.56], [0.0, 0.01, 10.26], [2.98, 2.98, 10.25], [-3.7, 6.69, 10.97], [0.73, 3.71, 10.97], [3.69, 3.69, 12.53], [-0.71, 6.67, 12.53], [-0.0, 2.98, 13.24], [-2.98, 5.96, 13.24], [2.26, 2.26, 13.95], [0.71, 5.24, 13.95], [3.69, 5.24, 15.5], [-0.71, 8.22, 15.5], [0.0, 0.0, 16.22], [2.98, 2.98, 16.22], [-3.69, 6.67, 16.93], [0.71, 3.69, 16.93], [3.69, 3.69, 18.48], [-0.71, 6.67, 18.48], [-0.0, 2.98, 19.2], [-2.98, 5.96, 19.2], [2.26, 2.26, 19.91], [0.71, 5.24, 19.91], [3.69, 5.24, 21.46], [-0.71, 8.22, 21.46], [0.0, 0.0, 22.18], [2.98, 2.98, 22.18], [-3.69, 6.67, 22.89], [0.71, 3.69, 22.89], [3.7, 3.71, 24.43], [-0.72, 6.68, 24.45], [0.0, 2.97, 25.2], [-2.98, 5.96, 25.19], [2.26, 2.27, 25.84], [0.7, 5.27, 25.87], [3.65, 5.23, 27.42], [-0.71, 8.25, 27.43], [-0.06, 11.81, 28.2], [2.95, 2.96, 28.01], [-3.82, 6.71, 28.74], [0.81, 3.83, 28.73], [-2.25, 3.69, 6.59], [5.23, 6.66, 6.59], [-0.07, 8.84, 7.41], [3.05, 5.87, 7.42], [2.26, 8.17, 7.92], [0.72, 11.15, 7.93], [-2.26, 5.23, 9.56], [-0.72, 2.26, 9.56], [0.0, 5.96, 10.26], [-2.97, 2.98, 10.25], [2.25, 6.69, 10.97], [0.73, 9.67, 10.97], [-2.26, 3.69, 12.53], [5.24, 6.67, 12.53], [-0.0, 8.94, 13.24], [2.98, 5.96, 13.24], [2.26, 8.22, 13.95], [0.71, 11.2, 13.95], [-2.26, 5.24, 15.5], [-0.71, 2.26, 15.5], [-0.0, 5.96, 16.22], [2.98, 8.94, 16.22], [2.26, 6.67, 16.93], [0.71, 9.65, 16.93], [-2.26, 3.69, 18.48], [5.24, 6.67, 18.48], [-0.0, 8.94, 19.2], [2.98, 5.96, 19.2], [2.26, 8.22, 19.91], [0.71, 11.2, 19.91], [-2.26, 5.24, 21.46], [-0.71, 2.26, 21.46], [-0.0, 5.96, 22.18], [2.98, 8.94, 22.18], [2.26, 6.67, 22.89], [0.71, 9.65, 22.89], [-2.26, 3.7, 24.46], [-0.71, 0.72, 24.46], [0.0, 8.94, 25.15], [2.97, 5.96, 25.14], [2.27, 8.23, 25.87], [0.71, 11.2, 25.87], [-2.24, 5.21, 27.51], [-0.74, 2.2, 27.52], [-0.03, 6.05, 28.14], [3.03, 8.88, 28.18], [2.23, 6.67, 28.86], [0.8, 9.61, 28.84], [3.42, 8.34, 52.5], [-0.86, 3.3, 51.19], [-0.26, 1.51, 49.81], [3.92, 6.84, 48.43], [-2.64, 2.67, 47.06], [-0.85, 3.26, 45.67], [-0.26, 1.48, 44.29], [3.91, 6.84, 42.91], [-2.64, 2.67, 41.53], [-0.85, 3.26, 40.15], [-0.26, 1.48, 38.77], [3.91, 6.84, 37.39], [-2.64, 2.67, 36.01], [-0.84, 3.22, 34.68], [-0.25, 1.39, 33.32], [3.95, 6.94, 31.82], [-2.13, 2.94, 30.49], [-2.7, 2.88, 53.89], [3.89, 6.94, 52.69], [-3.73, 5.96, 52.5], [-2.05, 6.87, 51.19], [-1.45, 5.08, 49.81], [-3.23, 4.46, 48.43], [-3.83, 6.24, 47.06], [-2.04, 6.84, 45.67], [-1.45, 5.05, 44.29], [-3.23, 4.45, 42.91], [-3.83, 6.24, 41.53], [-2.04, 6.84, 40.15], [-1.45, 5.05, 38.77], [-3.23, 4.45, 37.39], [-3.83, 6.24, 36.01], [-2.06, 6.93, 34.64], [-1.47, 5.05, 33.43], [-3.16, 4.42, 31.96], [-3.05, 6.46, 30.88], [-3.9, 6.46, 53.89], [-3.26, 4.56, 52.69], [-0.16, 7.15, 52.5], [1.53, 8.06, 51.19], [2.12, 6.27, 49.81], [0.34, 5.65, 48.43], [-0.26, 7.43, 47.06], [1.53, 8.03, 45.67], [2.13, 6.24, 44.29], [0.34, 5.65, 42.91], [-0.26, 7.43, 41.53], [1.53, 8.03, 40.15], [2.13, 6.24, 38.77], [0.34, 5.65, 37.39], [-0.26, 7.43, 36.01], [1.52, 8.03, 34.58], [2.14, 6.26, 33.18], [0.24, 5.62, 31.99], [-0.77, 7.01, 30.41], [-0.32, 7.65, 53.89], [0.31, 5.75, 52.69], [4.61, 4.77, 52.5], [-5.62, 5.68, 51.19], [0.93, 9.84, 49.81], [-0.85, 9.22, 48.43], [4.51, 5.05, 47.06], [-5.62, 5.65, 45.67], [0.94, 9.82, 44.29], [-0.85, 9.22, 42.91], [4.51, 5.05, 41.53], [-5.62, 5.65, 40.15], [0.94, 9.82, 38.77], [-0.85, 9.22, 37.39], [4.51, 5.05, 36.01], [0.35, 11.5, 34.63], [0.86, 9.76, 33.1], [-0.88, 9.21, 31.52], [4.89, 5.4, 30.32], [4.44, 5.26, 53.89], [-0.88, 9.33, 52.69], [1.04, 3.58, 52.5], [2.72, 4.49, 51.19], [-2.65, 8.65, 49.81], [1.53, 2.07, 48.43], [0.94, 3.86, 47.06], [2.72, 4.45, 45.67], [-2.64, 8.62, 44.29], [1.53, 2.07, 42.91], [0.94, 3.86, 41.53], [2.72, 4.45, 40.15], [-2.64, 8.62, 38.77], [1.53, 2.07, 37.39], [0.94, 3.86, 36.01], [2.73, 4.51, 34.62], [-2.57, 8.76, 33.2], [1.55, 2.04, 32.0], [0.17, 3.55, 30.91], [0.87, 4.07, 53.89], [1.5, 2.18, 52.69]], "relaxed_positions_A": [[-2.25, 9.64, 6.59], [-0.73, 6.66, 6.59], [-0.07, 2.89, 7.41], [-2.91, 5.87, 7.42], [-3.7, 8.17, 7.92], [0.72, 5.19, 7.93], [3.7, 5.23, 9.56], [-0.72, 8.21, 9.56], [0.0, 0.01, 10.26], [2.98, 2.98, 10.25], [-3.7, 6.69, 10.97], [0.73, 3.71, 10.97], [3.69, 3.69, 12.53], [-0.71, 6.67, 12.53], [0.0, 2.98, 13.24], [-2.98, 5.96, 13.24], [2.26, 2.26, 13.95], [0.71, 5.24, 13.95], [3.69, 5.24, 15.5], [-0.71, 8.22, 15.5], [0.0, 0.0, 16.22], [2.98, 2.98, 16.22], [-3.69, 6.67, 16.93], [0.71, 3.69, 16.93], [3.69, 3.69, 18.48], [-0.71, 6.67, 18.48], [0.0, 2.98, 19.2], [-2.98, 5.96, 19.2], [2.26, 2.26, 19.91], [0.71, 5.24, 19.91], [3.69, 5.24, 21.46], [-0.71, 8.22, 21.46], [0.0, 0.0, 22.18], [2.98, 2.98, 22.18], [-3.69, 6.67, 22.89], [0.71, 3.69, 22.89], [3.7, 3.7, 24.42], [-0.72, 6.67, 24.43], [0.01, 2.97, 25.18], [-2.98, 5.95, 25.17], [2.26, 2.26, 25.84], [0.7, 5.26, 25.85], [3.65, 5.23, 27.41], [-0.71, 8.25, 27.4], [-0.06, 11.8, 28.23], [2.95, 2.97, 28.01], [-3.82, 6.71, 28.71], [0.79, 3.84, 28.7], [-2.25, 3.69, 6.59], [5.23, 6.66, 6.59], [-0.07, 8.84, 7.41], [3.05, 5.87, 7.42], [2.26, 8.17, 7.92], [0.72, 11.15, 7.93], [-2.26, 5.23, 9.56], [-0.72, 2.26, 9.56], [0.0, 5.96, 10.26], [-2.97, 2.98, 10.25], [2.25, 6.69, 10.97], [0.73, 9.67, 10.97], [-2.26, 3.69, 12.53], [5.24, 6.67, 12.53], [0.0, 8.94, 13.24], [2.98, 5.96, 13.24], [2.26, 8.22, 13.95], [0.71, 11.2, 13.95], [-2.26, 5.24, 15.5], [-0.71, 2.26, 15.5], [0.0, 5.96, 16.22], [2.98, 8.94, 16.22], [2.26, 6.67, 16.93], [0.71, 9.65, 16.93], [-2.26, 3.69, 18.48], [5.24, 6.67, 18.48], [0.0, 8.94, 19.2], [2.98, 5.96, 19.2], [2.26, 8.22, 19.91], [0.71, 11.2, 19.91], [-2.26, 5.24, 21.46], [-0.71, 2.26, 21.46], [0.0, 5.96, 22.18], [2.98, 8.94, 22.18], [2.26, 6.67, 22.89], [0.71, 9.65, 22.89], [-2.26, 3.69, 24.45], [-0.71, 0.71, 24.45], [0.0, 8.94, 25.13], [2.98, 5.96, 25.13], [2.26, 8.22, 25.85], [0.71, 11.19, 25.86], [-2.25, 5.21, 27.48], [-0.74, 2.2, 27.51], [-0.04, 6.07, 28.12], [3.01, 8.87, 28.17], [2.23, 6.67, 28.86], [0.79, 9.6, 28.86], [3.4, 8.35, 52.48], [-0.87, 3.31, 51.16], [-0.28, 1.52, 49.79], [3.9, 6.85, 48.41], [-2.65, 2.68, 47.03], [-0.87, 3.28, 45.65], [-0.27, 1.49, 44.27], [3.9, 6.85, 42.89], [-2.65, 2.68, 41.51], [-0.87, 3.28, 40.13], [-0.27, 1.49, 38.75], [3.9, 6.85, 37.37], [-2.65, 2.68, 35.98], [-0.85, 3.23, 34.65], [-0.26, 1.4, 33.3], [3.94, 6.95, 31.79], [-2.13, 2.96, 30.46], [-2.72, 2.9, 53.86], [3.87, 6.96, 52.67], [-3.74, 5.97, 52.48], [-2.06, 6.88, 51.16], [-1.47, 5.09, 49.79], [-3.25, 4.47, 48.41], [-3.84, 6.25, 47.03], [-2.06, 6.85, 45.65], [-1.46, 5.06, 44.27], [-3.25, 4.47, 42.89], [-3.84, 6.25, 41.51], [-2.06, 6.85, 40.13], [-1.46, 5.06, 38.75], [-3.25, 4.47, 37.37], [-3.84, 6.25, 35.98], [-2.08, 6.94, 34.62], [-1.47, 5.07, 33.41], [-3.16, 4.42, 31.94], [-3.05, 6.46, 30.87], [-3.91, 6.47, 53.86], [-3.28, 4.57, 52.67], [-0.17, 7.16, 52.48], [1.51, 8.07, 51.16], [2.1, 6.28, 49.79], [0.33, 5.66, 48.41], [-0.27, 7.45, 47.03], [1.52, 8.04, 45.65], [2.11, 6.25, 44.27], [0.33, 5.66, 42.89], [-0.27, 7.45, 41.51], [1.52, 8.04, 40.13], [2.11, 6.25, 38.75], [0.33, 5.66, 37.37], [-0.27, 7.45, 35.98], [1.5, 8.05, 34.55], [2.15, 6.27, 33.16], [0.25, 5.63, 31.96], [-0.78, 6.99, 30.37], [-0.34, 7.66, 53.86], [0.3, 5.77, 52.67], [4.59, 4.78, 52.48], [-5.64, 5.69, 51.16], [0.91, 9.86, 49.79], [-0.86, 9.23, 48.41], [4.5, 5.06, 47.03], [-5.63, 5.66, 45.65], [0.92, 9.83, 44.27], [-0.87, 9.23, 42.89], [4.5, 5.06, 41.51], [-5.63, 5.66, 40.13], [0.92, 9.83, 38.75], [-0.87, 9.23, 37.37], [4.5, 5.06, 35.98], [0.33, 11.51, 34.6], [0.85, 9.78, 33.07], [-0.9, 9.19, 31.48], [4.94, 5.42, 30.34], [4.43, 5.28, 53.86], [-0.9, 9.34, 52.67], [1.02, 3.59, 52.48], [2.7, 4.5, 51.16], [-2.66, 8.67, 49.79], [1.52, 2.09, 48.41], [0.92, 3.87, 47.03], [2.71, 4.47, 45.65], [-2.65, 8.64, 44.27], [1.52, 2.08, 42.89], [0.92, 3.87, 41.51], [2.71, 4.47, 40.13], [-2.65, 8.64, 38.75], [1.52, 2.08, 37.37], [0.92, 3.87, 35.98], [2.72, 4.52, 34.6], [-2.57, 8.78, 33.18], [1.55, 2.05, 31.99], [0.18, 3.56, 30.9], [0.85, 4.09, 53.86], [1.49, 2.19, 52.67]], "largest_force_eV_per_A": 0.032}, "notes_on_the_results": {"warnings": ["In r²SCAN's narrower gaps the two crystals' bands overlap, so charge that passes between them may make the offsets too small."]}, "run_times": ["structure search with the learned potential PET-MAD and D3 (191 atoms): 452 s on 16 vCPUs (AMD EPYC).", "r²SCAN+rVV10 potentials and edges of a bulk crystal in our DFT code, 2 runs (2 to 12 atoms): 5 to 6 s each on 16 vCPUs (AMD EPYC, Intel Xeon).", "HSE06 band edges of a bulk crystal in our DFT code, 2 runs (2 to 12 atoms): 6 to 13 s each on 16 vCPUs (AMD EPYC, Intel Xeon).", "r²SCAN+rVV10 relaxation of a slab in our DFT code, 3 runs (95 to 191 atoms): 59 to 480 s each on 16 vCPUs (AMD EPYC, Intel Xeon).", "r²SCAN+rVV10 single point of a slab in our DFT code, 3 runs (95 to 191 atoms): 64 to 752 s each on 16 vCPUs (AMD EPYC, Intel Xeon)."]}